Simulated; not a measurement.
{"property": "local vibrational modes of a defect", "host": "monoclinic HfO₂", "formula": "HfO2", "defect": "C on a site of O paired with a vacancy of O", "symbol": "C_O–v_O", "charge": "+4", "space_group_of_the_host": "P2_1/c", "series": ["Local modes of C on a site of O paired with another defect, in monoclinic HfO₂", "Local modes of C_O–v_O in monoclinic HfO₂, by charge", "Local modes of C_O–v_O(+4) across hosts"], "method": "Every value is calculated by DFT, and not measured, in the plane-wave PAW program VASP 6.6.1, and is in the meta-GGA r²SCAN unless it's under another method's name. The cell has 96 sites, on the lattice of r²SCAN in our DFT code, with one mean-value k-point, a cutoff of 500 eV and the PAW files C_GW_new, Hf_sv_GW and O_GW_new. Its charge has a uniform background, and its forces no correction for that. Each run began with a rough one in PBEsol, from neutral atoms, whose mismatch in charge can set off a BRMIX warning there. The form and spin that it starts from were the lowest at this charge in HSE06, in a search of many sites, shapes and spins in our DFT code, on an earlier build, in which this charge is stable for some Fermi levels. That leaves out states whose carrier spreads into the host's bands. Such a search misses a lower form in about 4% of cases. r²SCAN relaxed that start, and moved the light atom (C#1) by ±0.02 Å along three axes. The other force constants began as the perfect supercell's in r²SCAN, with guessed springs for new bonds. Those that a local mode needs were then calculated, by further moves along it, until at least 95% of it lay along calculated moves. That analysis is by our own code. To compare methods, the screened hybrid HSE06 and the GGAs PBEsol and RPBE were each set to relax the defect in that cell, and to move it there along the highest of those modes, up to three (only the highest of a degenerate set), allowing for a small change in their shape. All keep that one lattice. Each method's own would change its values. There is no dispersion term, spin–orbit coupling, temperature or zero-point expansion of the lattice.", "lab_check": "For modes of heavier atoms, r²SCAN passed a check against 45 measured lines in semiconductors, with none in an oxide. It found no mode for one. Its harmonic values of the rest were 2.0% off on average and 9% at worst, and its changes between defects in one host were 8% off, with the right sign in 269 of the 270 that were over 3%. HSE06 was about 2% off, and PBEsol and RPBE 3 to 4% too low. Over both H and heavier atoms, 45 isotope shifts were 4.6% off. Most of the measured lines were read in abstracts, reviews and tables, and no mode in a gap of the host's bands was among them.", "known_error": "In 95 defects in oxides, nitrides and other crystals with wide gaps, a cell of about twice this size changed local modes by 0.5% on average and 2.6% at most, but for one that relaxed otherwise. A 2×2×2 k-mesh changed those of about 120 defects by 0.2% on average and 3% at most. Harder PAW files at 950 eV changed 115 defects' modes by 0.5% on average and 7% at most. Moving every atom changed three defects' by at most 0.2%. A mode near a band's edge can count as local in one cell and not in another, and one can be missed if it's weakly localised, above all in a gap, or if it lies mostly on a displaced neighbour. Under 1,000 cm⁻¹ HSE06's values, which come from its forces, are now and then rough. ", "definitions": "A local mode here lies outside the perfect crystal's phonon bands (over 1% above their top, or in a gap and 2.5% clear of them), and has at least 30% of its kinetic energy on the light atoms and their neighbours. The defect's other atoms may have modes of their own, which are given apart, and only where they were calculated and lie over 2% above the bands. The point group is that of the atoms within about 3 Å of the defect, to 0.05 Å. Modes that it makes degenerate are given as one, at their mean, since the cell's shape and its k-points can split them, and can lower the point group too. Wavenumbers are harmonic unless they're called anharmonic, and are for each element's commonest isotope. Whether a mode shows in infrared absorption or Raman scattering isn't calculated. A light atom's force constants and own wavenumbers are with every other atom held, along its three principal axes, and aren't lines of a spectrum. Its quartiles are those of the wavenumbers among which its kinetic energy along that axis is shared once all atoms move. Inside the host's bands these are rough, since they rest mostly on the perfect crystal's force constants, and are no sharp lines. A small v is a vacancy.", "notes": ["In the search this charge was stable over less than 0.15 eV of Fermi levels in HSE06, so it may not occur in equilibrium."], "structure_in_r²SCAN": {"shape": "One C lies between the sites, with 2 O at 1.50 Å and 3 Hf at 2.30 to 2.39 Å. A 4-fold site of O is empty, 1.78 Å from the C. A 3-fold site of O is empty, 1.52 Å from the C. The two empty sites are 2.93 Å apart.", "point_group": "C1", "atoms_Å": {"C#1": "0.000 0.000 0.000", "O#2": "0.898 0.000 -1.203", "O#3": "0.090 -1.479 0.256", "Hf#4": "-1.050 1.843 0.896", "Hf#5": "2.103 -0.891 0.457", "Hf#6": "-0.676 -1.296 -1.893"}, "largest_force_left_eV/Å": 0.008}, "electrons_in_r²SCAN": {"net_spin_μB": 0, "least_gap_within_one_spin_at_the_k_point_eV": 3.18, "energies_of_other_net_spins_above_it_unrelaxed_eV": {"2 μB": 2.93}}, "top_of_the_host's_phonon_bands_in_r²SCAN": "820 cm⁻¹, from the force constants of a perfect cell of 144 sites. Those lack the long-range field of the longest longitudinal optical waves, which may lie higher, or in a gap. Without that field a gap among the optical bands can also close, and a mode in it then isn't listed.", "local_modes": [{"r²SCAN_wavenumber_cm⁻¹": 929, "degeneracy": 1, "lies": "13% above the host's phonon bands", "shares_of_its_kinetic_energy": {"C#1": 0.76, "O#3": 0.11, "O#2": 0.11}, "moves_for_a_longest_of_1": {"C#1": "-0.48 0.76 0.44", "O#2": "0.19 -0.08 -0.25", "O#3": "0.06 -0.33 -0.01"}, "changes_of_bonds_with_those_moves": {"C#1–O#2": 0.96, "C#1–O#3": 1.03, "C#1–Hf#4": -1.01, "C#1–Hf#5": 0.65, "C#1–Hf#6": 0.63}, "isotopes_in_r²SCAN": [{"change": "¹³C in place of ¹²C at C#1", "wavenumber_cm⁻¹": 902, "shift_cm⁻¹": -27.4}], "by_method_cm⁻¹": {"r²SCAN": 929, "HSE06": 968, "PBEsol": 930, "RPBE": 930}, "methods'_range_as_%_of_their_mean": 4.1}], "light_atoms_in_r²SCAN": [{"atom": "C#1", "neighbours_Å": {"O#2": 1.501, "O#3": 1.504, "Hf#4": 2.302, "Hf#5": 2.329, "Hf#6": 2.392}, "principal_axes": [{"axis": "-0.48 0.76 0.44", "force_constant_eV/Å²": 31.3, "own_wavenumber_cm⁻¹": 843, "quartiles_cm⁻¹": [930, 930, 930]}, {"axis": "0.04 -0.48 0.88", "force_constant_eV/Å²": 10.3, "own_wavenumber_cm⁻¹": 483, "quartiles_cm⁻¹": [310, 450, 620]}, {"axis": "0.88 0.44 0.20", "force_constant_eV/Å²": 8.91, "own_wavenumber_cm⁻¹": 449, "quartiles_cm⁻¹": [350, 450, 480]}]}], "bonds_by_method_Å": {"mean from C#1 to O#2 and O#3": {"r²SCAN": 1.502, "HSE06": 1.486, "PBEsol": 1.49, "RPBE": 1.504}}, "host_crystal": {"primitive_cell_Å": ["5.1136 0.0000 -0.0068", "0.0000 5.1816 0.0000", "-0.8647 0.0000 5.2237"], "supercell_matrices": {"96 sites": [[0, 0, -2], [2, 0, 1], [-1, -2, 0]]}}, "run_times": ["r²SCAN relaxation, force constants and local modes, in VASP, in the small cell (95 atoms): 3,712 s on 16 vCPUs (Intel Xeon).", "HSE06 relaxation and displacements, in VASP, in the small cell (95 atoms): 2,943 s on 32 vCPUs (Intel Xeon).", "PBEsol relaxation and displacements, in VASP, in the small cell (95 atoms): 774 s on 16 vCPUs (Intel Xeon).", "RPBE relaxation and displacements, in VASP, in the small cell (95 atoms): 1,831 s on 16 vCPUs (Intel Xeon).", "r²SCAN single point at another spin, in VASP, in the small cell (95 atoms): 467 s on 32 vCPUs (AMD EPYC)."]}